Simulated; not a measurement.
{"series": "Local modes of C_Al–Ge_Al in α-Al₂O₃, by charge", "what_changes": "the charge", "about": "These values are gathered from the members' own records, and the series may have further members that aren't given here. A pair of members is compared in the methods that have both. The methods disagree on it if two put it in opposite orders, each by more than any stated margin, and it's otherwise too close to tell if one is within that margin. Signs are counted likewise. A percentage is null where the mean size is within the margin. Agreement between methods doesn't show that they're right.", "quantities": [{"quantity": "the harmonic wavenumber of the highest local vibrational mode of the defect's light atoms and their neighbours, in cm⁻¹", "methods_and_checks": ["Plane-wave PAW DFT in VASP, by finite displacements, in cells of 64 to 224 sites. Each method relaxes the defect itself, on one fixed lattice. A mode counts as local only outside the host's phonon bands, so a defect with none may still vibrate faster than one whose mode lies in a gap between them. Another method's value is for the mode that is highest in r²SCAN, though it may not be that method's own highest. It's r²SCAN's value times their ratio, which may be from a smaller cell or fewer k-points. A small v is a vacancy. For modes of heavier atoms, r²SCAN passed a check against 45 measured lines in semiconductors, with none in an oxide. It found no mode for one. Its harmonic values of the rest were 2.0% off on average and 9% at worst, and its changes between defects in one host were 8% off, with the right sign in 269 of the 270 that were over 3%. HSE06 was about 2% off, and PBEsol and RPBE 3 to 4% too low."], "members": [{"member": "0", "note": "In r²SCAN it lies 11% above the host's phonon bands. The light atom with the largest share is C (75%), which is nearest to O at 1.50 Å and O at 1.51 Å.", "r²SCAN": 978.0, "HSE06": 1009.0, "PBEsol": 943.0, "RPBE": 949.0}, {"member": "+2", "note": "In r²SCAN it lies 59% above the host's phonon bands. The light atom with the largest share is C (75%), which is nearest to O at 1.30 Å and O at 1.30 Å.", "r²SCAN": 1397.0, "HSE06": 1440.0, "PBEsol": 1388.0, "RPBE": 1374.0}], "agreement": {"margin": 10.0, "all methods": {"on_each_member's_sign": {"agree": 2, "disagree": 0}, "on_each_pair's_order": {"agree": 1, "disagree": 0}}, "HSE06 against r²SCAN": {"on_each_member's_sign": {"agree": 2, "disagree": 0}, "on_each_pair's_order": {"agree": 1, "disagree": 0}, "mean_difference": 37.0, "mean_absolute_difference_as_percent_of_the_mean_size": 3.1, "mean_absolute_difference_in_changes_between_members_as_percent_of_their_mean_size": 2.9}, "PBEsol against r²SCAN": {"on_each_member's_sign": {"agree": 2, "disagree": 0}, "on_each_pair's_order": {"agree": 1, "disagree": 0}, "mean_difference": -22.0, "mean_absolute_difference_as_percent_of_the_mean_size": 1.9, "mean_absolute_difference_in_changes_between_members_as_percent_of_their_mean_size": 6.2}, "RPBE against r²SCAN": {"on_each_member's_sign": {"agree": 2, "disagree": 0}, "on_each_pair's_order": {"agree": 1, "disagree": 0}, "mean_difference": -26.0, "mean_absolute_difference_as_percent_of_the_mean_size": 2.2, "mean_absolute_difference_in_changes_between_members_as_percent_of_their_mean_size": 1.4}}}]}